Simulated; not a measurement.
{"formula": "Ca6EuO(PO4)4", "space_group": "R-3m", "property": "magnetic ground state among collinear orders", "method": {"name": "r²SCAN", "program": "dft", "known_error": "On compounds whose moments are Eu's in our tests, it told rightly whether a magnet has a net moment or is an antiferromagnet in 40 of 65, gave a net moment to 25 of the 51 antiferromagnets, and gave moments to all 6 that have no magnetic order. Its competing phases and elements may have used any of our builds. Put on one zero, their energies agreed within 0.13 meV per atom in nine of ten, but about one magnetic run in fifty ended in another state."}, "notes": ["The moments are spins alone, and a site's is that within a sphere whose radius is about 0.4 of its atom's shortest bond.", "r²SCAN can make the volume of a compound of divalent Eu 5% too small.", "r²SCAN puts europium's filled 4f states too high, so the real gap may be much wider than r²SCAN's."], "caution": "Some of these results are doubtful; see the notes after them.", "structure": {"cell": {"a": 7.045, "c": 24.989}, "sites": [["Ca", "18h", 0.1556, 0.8444, 0.4358], ["Eu", "3a", 0, 0, 0], ["P", "6c", 0, 0, 0.1321], ["P", "6c", 0, 0, 0.3178], ["O", "3b", 0, 0, 0.5], ["O", "6c", 0, 0, 0.1941], ["O", "6c", 0, 0, 0.3799], ["O", "18h", 0.1186, 0.8814, 0.7039], ["O", "18h", 0.1191, 0.8809, 0.1131]], "relaxed_in": "r²SCAN", "starting_structure": "a guess, made by putting other elements into another crystal's structure, and relaxing or resizing it with learned potentials"}, "values": {"magnetic_order": "ferromagnetic", "kind_of_order_is_decided_in_this_method": false, "net_moment_μB_per_formula_unit": 7.0, "magnetisation_T": 0.23, "site_moments_μB": {"Eu": 6.88}, "list_of_orders": [{"order": "parallel spins", "energy_meV_per_magnetic_atom": 0}, {"order": "spins opposed in none of the Eu–Eu pairs at 7.04 Å and all at 9.27 Å", "energy_meV_per_magnetic_atom": 0.0}, {"order": "spins opposed in 2/3 of the Eu–Eu pairs at 7.04 Å and 1/3 at 9.27 Å", "energy_meV_per_magnetic_atom": 0.1}, {"order": "spins opposed in 2/3 of the Eu–Eu pairs at 7.04 Å and 2/3 at 9.27 Å", "energy_meV_per_magnetic_atom": 0.1}]}, "ground_state": {"method": "r²SCAN", "program": "dft", "energy_above_hull_meV_per_atom": 5}, "notes_on_the_results": {"notes": ["By their coarse meshes of k-points, the list's energies can be several meV off.", "The magnetic order is undecided, since the lowest states are too close to rank with confidence. One of them has opposed spins and no net moment, and the values are for another. The spins lie 7.0 Å or more apart and hardly couple, so they would be paramagnetic at all but the lowest temperatures.", "This is the lowest state found from four collinear starts. The list's distances and energies, per Eu, are from rougher runs with fewer k-points, on the structure relaxed from parallel spins. With the full k-points, and relaxed only where that promised a gain, the best other state lies within 0.1 meV per Eu of it. The gap depends on the order: in r²SCAN and on the same k-points, another state, with opposed spins and no net moment, has a gap that is 0.06 eV wider."]}}